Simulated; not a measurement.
{"series": "Diffusion of Pt along the Σ11 (113)[1-10] symmetric tilt boundary of metals", "what_changes": "the host", "about": "These values are gathered from the members' own records, and the series may have further members that aren't given here. A pair of members is compared in the methods that have both. The methods disagree on it if two put it in opposite orders, each by more than any stated margin, and it's otherwise too close to tell if one is within that margin. Signs are counted likewise. A percentage is null where the mean size is within the margin. Agreement between methods doesn't show that they're right.", "quantities": [{"quantity": "activation energy in the easiest direction, in eV", "methods_and_checks": ["r²SCAN forms and saddles in the DFT code, from a learned potential's search, with the other methods as single points on those structures, scaled to their own lattices. They're at 0 K, with one defect in a small periodic cell. Each activation energy counts from the lowest state in its own cell, so a boundary that binds the mover can have a higher one than the crystal and still carry more. H, B, C, N and O were made to travel only as interstitials. This sort missed its lab check, of activation energies in metals. Differences between guests in one metal were off by 0.41 eV, or 148% of their measured size. Differences between metals' self-diffusion were off by 0.50 eV, or 54% of their measured size. Most guests' measurements are of the triple product, which includes segregation, and were compared with the route's top over the guest in the perfect crystal. The median of three of our higher-energy boundaries stood for a polycrystal. Each was taken in its easiest direction, though a real polycrystal needs the harder ones too."], "members": [{"member": "Cu (fcc)", "r²SCAN": 1.5, "PBEsol": 1.61, "RPBE": 1.31}, {"member": "Rh (fcc)", "r²SCAN": 2.39, "PBEsol": 2.64, "RPBE": 2.21}, {"member": "Ir (fcc)", "r²SCAN": 2.64, "PBEsol": 2.89, "RPBE": 2.47}], "agreement": {"margin": 0.05, "all methods": {"on_each_member's_sign": {"agree": 3, "disagree": 0}, "on_each_pair's_order": {"agree": 3, "disagree": 0}}, "PBEsol against r²SCAN": {"on_each_member's_sign": {"agree": 3, "disagree": 0}, "on_each_pair's_order": {"agree": 3, "disagree": 0}, "mean_difference": 0.203, "mean_absolute_difference_as_percent_of_the_mean_size": 9.3, "mean_absolute_difference_in_changes_between_members_as_percent_of_their_mean_size": 12.3}, "RPBE against r²SCAN": {"on_each_member's_sign": {"agree": 3, "disagree": 0}, "on_each_pair's_order": {"agree": 3, "disagree": 0}, "mean_difference": -0.18, "mean_absolute_difference_as_percent_of_the_mean_size": 8.3, "mean_absolute_difference_in_changes_between_members_as_percent_of_their_mean_size": 1.8}}}, {"quantity": "segregation energy of the lowest state, in eV (negative where it's bound)", "methods_and_checks": ["r²SCAN forms and saddles in the DFT code, from a learned potential's search, with the other methods as single points on those structures, scaled to their own lattices. They're at 0 K, with one defect in a small periodic cell. Each activation energy counts from the lowest state in its own cell, so a boundary that binds the mover can have a higher one than the crystal and still carry more. H, B, C, N and O were made to travel only as interstitials. This sort missed its lab check, of activation energies in metals. Differences between guests in one metal were off by 0.41 eV, or 148% of their measured size. Differences between metals' self-diffusion were off by 0.50 eV, or 54% of their measured size. Most guests' measurements are of the triple product, which includes segregation, and were compared with the route's top over the guest in the perfect crystal. The median of three of our higher-energy boundaries stood for a polycrystal. Each was taken in its easiest direction, though a real polycrystal needs the harder ones too."], "members": [{"member": "Cu (fcc)", "r²SCAN": -0.14, "PBEsol": -0.13, "RPBE": -0.09}, {"member": "Rh (fcc)", "r²SCAN": -0.11, "PBEsol": -0.11, "RPBE": -0.09}, {"member": "Ir (fcc)", "r²SCAN": -0.18, "PBEsol": -0.18, "RPBE": -0.17}], "agreement": {"margin": 0.05, "all methods": {"on_each_member's_sign": {"agree": 3, "disagree": 0}, "on_each_pair's_order": {"agree": 1, "disagree": 0, "too_close_to_tell": 2}}, "PBEsol against r²SCAN": {"on_each_member's_sign": {"agree": 3, "disagree": 0}, "on_each_pair's_order": {"agree": 1, "disagree": 0, "too_close_to_tell": 2}, "mean_difference": 0.00333, "mean_absolute_difference_as_percent_of_the_mean_size": 2.3, "mean_absolute_difference_in_changes_between_members_as_percent_of_their_mean_size": null}, "RPBE against r²SCAN": {"on_each_member's_sign": {"agree": 3, "disagree": 0}, "on_each_pair's_order": {"agree": 1, "disagree": 0, "too_close_to_tell": 2}, "mean_difference": 0.0267, "mean_absolute_difference_as_percent_of_the_mean_size": 18.6, "mean_absolute_difference_in_changes_between_members_as_percent_of_their_mean_size": null}}}, {"quantity": "activation energy in the easiest direction less the perfect crystal's, in eV", "methods_and_checks": ["r²SCAN forms and saddles in the DFT code, from a learned potential's search, with the other methods as single points on those structures, scaled to their own lattices. They're at 0 K, with one defect in a small periodic cell. Each activation energy counts from the lowest state in its own cell, so a boundary that binds the mover can have a higher one than the crystal and still carry more. H, B, C, N and O were made to travel only as interstitials. This sort missed its lab check, of activation energies in metals. Differences between guests in one metal were off by 0.41 eV, or 148% of their measured size. Differences between metals' self-diffusion were off by 0.50 eV, or 54% of their measured size. Most guests' measurements are of the triple product, which includes segregation, and were compared with the route's top over the guest in the perfect crystal. The median of three of our higher-energy boundaries stood for a polycrystal. Each was taken in its easiest direction, though a real polycrystal needs the harder ones too."], "members": [{"member": "Cu (fcc)", "r²SCAN": -0.81, "PBEsol": -0.82, "RPBE": -0.74}, {"member": "Rh (fcc)", "r²SCAN": -1.21, "PBEsol": -1.34, "RPBE": -1.15}, {"member": "Ir (fcc)", "r²SCAN": -1.52, "PBEsol": -1.64, "RPBE": -1.43}], "agreement": {"margin": 0.05, "all methods": {"on_each_member's_sign": {"agree": 3, "disagree": 0}, "on_each_pair's_order": {"agree": 3, "disagree": 0}}, "PBEsol against r²SCAN": {"on_each_member's_sign": {"agree": 3, "disagree": 0}, "on_each_pair's_order": {"agree": 3, "disagree": 0}, "mean_difference": -0.0867, "mean_absolute_difference_as_percent_of_the_mean_size": 7.3, "mean_absolute_difference_in_changes_between_members_as_percent_of_their_mean_size": 16.9}, "RPBE against r²SCAN": {"on_each_member's_sign": {"agree": 3, "disagree": 0}, "on_each_pair's_order": {"agree": 3, "disagree": 0}, "mean_difference": 0.0733, "mean_absolute_difference_as_percent_of_the_mean_size": 6.2, "mean_absolute_difference_in_changes_between_members_as_percent_of_their_mean_size": 4.2}}}, {"quantity": "activation energy of that mover's dilute flux in the easiest direction less the perfect crystal's, in eV (with the segregation energy counted)", "methods_and_checks": ["r²SCAN forms and saddles in the DFT code, from a learned potential's search, with the other methods as single points on those structures, scaled to their own lattices. They're at 0 K, with one defect in a small periodic cell. Each activation energy counts from the lowest state in its own cell, so a boundary that binds the mover can have a higher one than the crystal and still carry more. H, B, C, N and O were made to travel only as interstitials. This sort missed its lab check, of activation energies in metals. Differences between guests in one metal were off by 0.41 eV, or 148% of their measured size. Differences between metals' self-diffusion were off by 0.50 eV, or 54% of their measured size. Most guests' measurements are of the triple product, which includes segregation, and were compared with the route's top over the guest in the perfect crystal. The median of three of our higher-energy boundaries stood for a polycrystal. Each was taken in its easiest direction, though a real polycrystal needs the harder ones too."], "members": [{"member": "Cu (fcc)", "r²SCAN": -0.95, "PBEsol": -0.95, "RPBE": -0.82}, {"member": "Rh (fcc)", "r²SCAN": -1.32, "PBEsol": -1.45, "RPBE": -1.24}, {"member": "Ir (fcc)", "r²SCAN": -1.69, "PBEsol": -1.82, "RPBE": -1.61}], "agreement": {"margin": 0.05, "all methods": {"on_each_member's_sign": {"agree": 3, "disagree": 0}, "on_each_pair's_order": {"agree": 3, "disagree": 0}}, "PBEsol against r²SCAN": {"on_each_member's_sign": {"agree": 3, "disagree": 0}, "on_each_pair's_order": {"agree": 3, "disagree": 0}, "mean_difference": -0.0867, "mean_absolute_difference_as_percent_of_the_mean_size": 6.6, "mean_absolute_difference_in_changes_between_members_as_percent_of_their_mean_size": 17.6}, "RPBE against r²SCAN": {"on_each_member's_sign": {"agree": 3, "disagree": 0}, "on_each_pair's_order": {"agree": 3, "disagree": 0}, "mean_difference": 0.0967, "mean_absolute_difference_as_percent_of_the_mean_size": 7.3, "mean_absolute_difference_in_changes_between_members_as_percent_of_their_mean_size": 6.8}}}]}